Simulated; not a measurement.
{"material": "Fm-3m PbSe(110) on R-3m RbDyS₂(10-14)", "family": "junctions of semiconductors and insulators", "design": {"substrate": "RbDyS2", "film": "PbSe", "fit": 1}, "method": "One abrupt interface between two stoichiometric slabs in vacuum, at 0 K, with the film strained to the substrate. Indices are on the axes of each space group's standard setting. Each crystal was relaxed beforehand in r²SCAN+rVV10 in VASP. The learned potential PET-MAD ranked its faces and endings, and with D3 chose the arrangement, and but for magnetic metals and some other magnets set the film's thinning and inner displacements and each slab's far face, which DFT holds as they are. r²SCAN+rVV10 in our DFT code (PAW, 480 eV, dipole correction) relaxed up to 6 Å on each side of the interface, and the same atoms of each slab alone, for up to three pairs of endings. The values are those of the pair with the highest work of separation less the cost of its two cuts, which is the potential's less what the bare slabs gain in DFT. Band edges are those of the unstrained bulk crystals in HSE06, plus any spin–orbit shift, lined up by the atoms' potentials in each slab's middle, and followed to the interface along any field there. The spin–orbit shifts of PbSe are HSE06's own, on that build. They're how far the whole zone's edges move, against the mean potential, when the coupling is turned on. The spin–orbit shifts of RbDyS₂ are from r²SCAN in VASP.", "check_against_measurements": {"summary": "The valence offsets were compared with published measurements on 103 pairs, whatever face was measured, and the conduction offsets on 40, many of them derived from measured gaps. They were 0.91 and 0.93 eV off (root mean square). Half of the valence offsets were within 0.38 eV, but 19 missed by over 1 eV, and the worst by 3.9 eV. Sorted afterwards, those with a face that is said to be made neutral by a partly filled plane, or with a warning of a field, did no better than predicting no change, and those with a gap of over 6 eV were about 1.2 eV off. The work and the dipole are unchecked. About a fifth of the library was added after this comparison: most of its magnets, ordered alloys and semimetals, every crystal of over 24 atoms, and those with Pr, Nd or a noble gas.", "properties": {"valence offset": {"bar": "missed, with a mean error in a change of 0.92 eV, against a bar of 0.35 and 1.76 for predicting no change", "least_change_taken_as_resolved": "0.95 eV"}, "conduction offset": {"bar": "missed, with a mean error in a change of 0.70 eV, against a bar of 0.35 and 1.42 for predicting no change", "least_change_taken_as_resolved": "0.95 eV"}}}, "known_limit": "Where our DFT code holds a lanthanide's 4f shell in the core, it uses pslibrary's PAW files with an added f projector. That projector was set by agreement with VASP, so a repeat in VASP isn't wholly independent. Our DFT code often warns that a k-mesh, which is shifted off Γ, lacks the crystal's symmetry. For 107 bulk crystals with that warning, the HSE06 gaps were within 0.1 eV of VASP's. Its effect on the slabs is untested.", "warnings": ["The 4f electrons of Dy are held in the core, as for a trivalent atom, by pslibrary's PAW files with an added f projector that was set by agreement with VASP.", "Nothing tests how far the two crystals would react in time, or whether this interface could be grown. Other faces, endings or oxygen contents can give very different values."], "caution": "Some of these results are doubtful; see the notes after them.", "substrate": {"formula": "RbDyS2", "space_group": "R-3m", "lattice_lengths_A": [4.041, 4.041, 22.827], "face": "(10-14)", "cells_in_the_ending": 1, "outer_planes_before_relaxing": "RbDyS, S at 0.5 Å, RbDyS at 3.1 Å", "on_the_relaxed_bare_face": "each element's outermost atom lies at a depth of 0.0 Å for Rb, 0.1 Å for S and 0.5 Å for Dy", "hse06_gap_eV": 3.14, "r2scan_rvv10_gap_without_spin_orbit_coupling_eV": 2.6, "spin_orbit_coupling_included": true, "bare_ionisation_energy_eV": 5.16, "bare_electron_affinity_eV": 2.02}, "film": {"formula": "PbSe", "space_group": "Fm-3m", "lattice_lengths_A": [6.145, 6.145, 6.145], "face": "(110)", "cells_in_the_ending": 1, "outer_planes_before_relaxing": "PbSe, PbSe at 2.2 Å", "on_the_relaxed_bare_face": "each element's outermost atom lies at a depth of 0.0 Å for Se and 0.1 Å for Pb", "note": "The lattice lengths are the unstrained crystal's, and the bare levels the strained film's.", "hse06_gap_eV": 0.15, "r2scan_rvv10_gap_without_spin_orbit_coupling_eV": 0.57, "spin_orbit_coupling_included": true, "bare_ionisation_energy_eV": 4.66, "bare_electron_affinity_eV": 4.5}, "fit": "4 cells of PbSe(110) on 3 of RbDyS₂(10-14), with [1-10] along [20-2-1], in 108.2 Å² and 172 atoms; the film is strained by +2.7% and −1.4% in the plane and −1.6% along its normal", "values": {"valence_offset_eV": 1.2, "conduction_offset_eV": -1.79, "work_of_separation_J_per_m2": 0.47, "shortest_distance_across_A": 2.92, "interface_dipole_eV": 0.69, "alignment": "straddling (type I), with the lower conduction edge in PbSe and the higher valence edge in PbSe"}, "standard_errors": {}, "definitions": {"valence_offset_eV": "The film's valence edge less the substrate's.", "conduction_offset_eV": "The film's conduction edge less the substrate's.", "work_of_separation_J_per_m2": "The energy to part the interface into two relaxed slabs, with the film still strained.", "shortest_distance_across_A": "The shortest distance between an atom of the substrate and one of the film.", "interface_dipole_eV": "How far joining raises the film's levels against the substrate's, from where a common vacuum level puts them."}, "search": ["the learned potential PET-MAD, with D3's dispersion, relaxed 32 placings, and has a work of separation of 0.46 J/m² for this one", "RbDyS₂ ends, before relaxing and in one cell of its face, in RbDyS, S at 0.5 Å, RbDyS at 3.1 Å", "PbSe ends, before relaxing and in one cell of its face, in PbSe, PbSe at 2.2 Å", "the potential has no spin, and was given Y in place of Dy"], "other_endings": [], "bonding": "shortest distance across 2.92 Å (Pb–S, the film's atom first); contacts within 1.17 times their covalent radii and 0.7 Å of both atoms' shortest: Pb–S 0.9 per nm² at 2.92 Å, Se–Dy 1.8 per nm² at 2.98–3.12 Å, Se–Rb 1.8 per nm² at 3.29–3.38 Å, Pb–Rb 1.8 per nm² at 3.41–3.62 Å, Pb–Dy 1.8 per nm² at 3.56–3.73 Å", "structure": {"cell_A": [[0.0, 8.926, 0.0], [-12.124, 0.0, 0.0], [0.0, 0.0, 56.0]], "symbols": "S Rb Dy S S Rb Dy S S Rb Dy S S Rb Dy S S Rb Dy S S Rb Dy S S Rb Dy S S Rb Dy S S Rb Dy S S Rb Dy S S Rb Dy S S Rb Dy S S Rb Dy S S Rb Dy S S Rb Dy S S Rb Dy S S Rb Dy S S Rb Dy S S Rb Dy S S Rb Dy S S Rb Dy S Pb Se Pb Se Pb Se Pb Se Pb Se Pb Se Pb Se Pb Se Pb Se Pb Se Pb Se Pb Se Pb Se Pb Se Pb Se Pb Se Pb Se Pb Se Pb Se Pb Se Pb Se Pb Se Pb Se Pb Se Pb Se Pb Se Pb Se Pb Se Pb Se Pb Se Pb Se Pb Se Pb Se Pb Se Pb Se Pb Se Pb Se Pb Se Pb Se Pb Se Pb Se Pb Se Pb Se Pb Se", "substrate_atoms": 84, "positions_from_the_learned_potential_A": [[-6.06, 0.53, 6.82], [-8.08, 6.78, 6.77], [-8.08, 2.26, 7.25], [-6.06, 4.17, 7.24], [-8.08, 2.36, 9.89], [-6.06, 8.65, 9.99], [-6.06, 4.27, 10.0], [-4.04, 6.1, 10.21], [-6.06, 4.21, 12.78], [-8.08, 1.61, 13.01], [-8.08, 6.07, 13.01], [-6.06, 7.93, 13.23], [-8.08, 6.04, 15.77], [-6.06, 3.44, 15.99], [-6.06, 7.9, 15.99], [-4.04, 0.84, 16.22], [-6.06, 7.87, 18.75], [-8.08, 5.27, 18.97], [-8.08, 0.8, 18.97], [-6.06, 2.67, 19.2], [-8.1, 0.76, 21.75], [-6.07, 7.09, 21.86], [-6.08, 2.61, 21.91], [-4.01, 4.51, 22.03], [-6.0, 2.6, 24.59], [-7.96, 0.09, 25.03], [-7.93, 4.47, 24.95], [-6.02, 6.31, 24.92], [-2.02, 0.53, 6.82], [-4.04, 6.78, 6.77], [-4.04, 2.26, 7.25], [-2.02, 4.17, 7.24], [-4.04, 2.36, 9.89], [-2.02, 8.65, 9.99], [-2.02, 4.27, 10.0], [-0.0, 6.1, 10.21], [-2.02, 4.21, 12.78], [-4.04, 1.61, 13.01], [-4.04, 6.07, 13.01], [-2.02, 7.93, 13.23], [-4.04, 6.04, 15.77], [-2.02, 3.44, 15.99], [-2.02, 7.9, 15.99], [-0.0, 0.84, 16.22], [-2.02, 7.87, 18.75], [-4.04, 5.27, 18.97], [-4.04, 0.8, 18.97], [-2.02, 2.67, 19.2], [-4.04, 0.76, 21.72], [-2.01, 7.13, 22.04], [-1.99, 2.61, 21.96], [-12.12, 4.52, 22.33], [-2.11, 2.6, 24.7], [-4.18, 0.07, 24.87], [-4.11, 4.51, 24.64], [-2.15, 6.25, 25.37], [-10.1, 0.53, 6.82], [-12.12, 6.78, 6.77], [-0.0, 2.26, 7.25], [-10.1, 4.17, 7.24], [-12.12, 2.36, 9.89], [-10.1, 8.65, 9.99], [-10.1, 4.27, 10.0], [-8.08, 6.1, 10.21], [-10.1, 4.21, 12.78], [-12.12, 1.61, 13.01], [-12.12, 6.07, 13.01], [-10.1, 7.93, 13.23], [-12.12, 6.04, 15.77], [-10.1, 3.44, 15.99], [-10.1, 7.9, 15.99], [-8.08, 0.84, 16.22], [-10.1, 7.87, 18.75], [-12.12, 5.27, 18.97], [-12.12, 0.8, 18.97], [-10.1, 2.67, 19.2], [-12.11, 0.76, 21.78], [-10.09, 7.1, 22.11], [-10.1, 2.64, 22.03], [-8.11, 4.5, 22.2], [-10.07, 2.62, 24.84], [-0.04, 0.09, 25.14], [-0.07, 4.4, 25.1], [-10.04, 6.16, 25.59], [-3.6, 3.58, 49.17], [-0.56, 3.58, 49.23], [-0.56, 5.81, 47.33], [-3.6, 5.81, 47.29], [-3.6, 3.58, 44.94], [-0.55, 3.58, 44.95], [-0.56, 5.81, 42.9], [-3.59, 5.81, 42.9], [-3.59, 3.58, 40.76], [-0.56, 3.58, 40.76], [-0.56, 5.81, 38.62], [-3.59, 5.81, 38.62], [-3.59, 3.58, 36.48], [-0.56, 3.58, 36.48], [-0.56, 5.81, 34.35], [-3.59, 5.81, 34.35], [-3.63, 3.45, 32.18], [-0.57, 3.58, 32.33], [-0.54, 5.73, 30.1], [-3.58, 5.61, 29.85], [-3.4, 3.43, 27.92], [-0.59, 3.61, 27.95], [-9.66, 3.58, 49.17], [-6.63, 3.58, 49.23], [-6.63, 5.81, 47.33], [-9.66, 5.81, 47.29], [-9.66, 3.58, 44.94], [-6.62, 3.58, 44.95], [-6.63, 5.81, 42.9], [-9.66, 5.81, 42.9], [-9.66, 3.58, 40.76], [-6.63, 3.58, 40.76], [-6.63, 5.81, 38.62], [-9.66, 5.81, 38.62], [-9.66, 3.58, 36.48], [-6.63, 3.58, 36.48], [-6.63, 5.81, 34.35], [-9.66, 5.81, 34.35], [-9.61, 3.47, 32.27], [-6.62, 3.59, 32.29], [-6.63, 5.78, 29.85], [-9.66, 5.77, 30.05], [-9.67, 3.5, 28.13], [-6.86, 3.71, 27.8], [-3.6, 8.05, 49.17], [-0.56, 8.04, 49.23], [-0.56, 1.35, 47.33], [-3.6, 1.35, 47.29], [-3.6, 8.04, 44.94], [-0.55, 8.04, 44.95], [-0.56, 1.35, 42.9], [-3.59, 1.35, 42.9], [-3.59, 8.04, 40.76], [-0.56, 8.04, 40.76], [-0.56, 1.35, 38.62], [-3.59, 1.35, 38.62], [-3.59, 8.04, 36.48], [-0.56, 8.04, 36.48], [-0.56, 1.35, 34.35], [-3.59, 1.35, 34.35], [-3.62, 8.0, 32.31], [-0.57, 8.06, 32.27], [-0.57, 1.3, 30.09], [-3.61, 1.39, 29.85], [-3.23, 7.49, 27.78], [-0.55, 8.03, 28.25], [-9.66, 8.05, 49.17], [-6.63, 8.04, 49.23], [-6.63, 1.35, 47.33], [-9.66, 1.35, 47.29], [-9.66, 8.04, 44.94], [-6.62, 8.04, 44.95], [-6.63, 1.35, 42.9], [-9.66, 1.35, 42.9], [-9.66, 8.04, 40.76], [-6.63, 8.04, 40.76], [-6.63, 1.35, 38.62], [-9.66, 1.35, 38.62], [-9.66, 8.04, 36.48], [-6.63, 8.04, 36.48], [-6.63, 1.35, 34.35], [-9.66, 1.35, 34.35], [-9.63, 8.04, 32.28], [-6.6, 8.09, 32.22], [-6.66, 1.29, 29.86], [-9.68, 1.33, 30.08], [-9.62, 7.71, 27.98], [-6.68, 8.05, 28.02]], "relaxed_positions_A": [[-6.06, 0.53, 6.82], [-8.08, 6.78, 6.77], [-8.08, 2.26, 7.25], [-6.06, 4.17, 7.24], [-8.08, 2.36, 9.89], [-6.06, 8.65, 9.99], [-6.06, 4.27, 10.0], [-4.04, 6.1, 10.21], [-6.06, 4.21, 12.78], [-8.08, 1.61, 13.01], [-8.08, 6.07, 13.01], [-6.06, 7.93, 13.23], [-8.08, 6.04, 15.77], [-6.06, 3.44, 15.99], [-6.06, 7.9, 15.99], [-4.04, 0.84, 16.22], [-6.06, 7.87, 18.75], [-8.08, 5.27, 18.97], [-8.08, 0.8, 18.97], [-6.06, 2.67, 19.2], [-8.1, 0.76, 21.74], [-6.08, 7.09, 21.86], [-6.09, 2.61, 21.91], [-4.01, 4.5, 22.02], [-5.99, 2.6, 24.58], [-7.96, 0.08, 25.04], [-7.92, 4.47, 24.95], [-6.01, 6.3, 24.91], [-2.02, 0.53, 6.82], [-4.04, 6.78, 6.77], [-4.04, 2.26, 7.25], [-2.02, 4.17, 7.24], [-4.04, 2.36, 9.89], [-2.02, 8.65, 9.99], [-2.02, 4.27, 10.0], [-0.0, 6.1, 10.21], [-2.02, 4.21, 12.78], [-4.04, 1.61, 13.01], [-4.04, 6.07, 13.01], [-2.02, 7.93, 13.23], [-4.04, 6.04, 15.77], [-2.02, 3.44, 15.99], [-2.02, 7.9, 15.99], [0.0, 0.84, 16.22], [-2.02, 7.87, 18.75], [-4.04, 5.27, 18.97], [-4.04, 0.8, 18.97], [-2.02, 2.67, 19.2], [-4.04, 0.76, 21.71], [-2.01, 7.13, 22.04], [-1.99, 2.61, 21.96], [-12.12, 4.5, 22.32], [-2.11, 2.6, 24.69], [-4.17, 0.08, 24.89], [-4.1, 4.51, 24.63], [-2.14, 6.25, 25.34], [-10.1, 0.53, 6.82], [-12.12, 6.78, 6.77], [-0.0, 2.26, 7.25], [-10.1, 4.17, 7.24], [-12.12, 2.36, 9.89], [-10.1, 8.65, 9.99], [-10.1, 4.27, 10.0], [-8.08, 6.1, 10.21], [-10.1, 4.21, 12.78], [-12.12, 1.61, 13.01], [-12.12, 6.07, 13.01], [-10.1, 7.93, 13.23], [-12.12, 6.04, 15.77], [-10.1, 3.44, 15.99], [-10.1, 7.9, 15.99], [-8.08, 0.84, 16.22], [-10.1, 7.87, 18.75], [-12.12, 5.27, 18.97], [-12.12, 0.8, 18.97], [-10.1, 2.67, 19.2], [-12.11, 0.76, 21.76], [-10.09, 7.1, 22.13], [-10.1, 2.64, 22.03], [-8.1, 4.49, 22.2], [-10.07, 2.62, 24.83], [-0.03, 0.09, 25.14], [-0.07, 4.41, 25.1], [-10.04, 6.15, 25.57], [-3.61, 3.58, 49.16], [-0.58, 3.58, 49.22], [-0.58, 5.8, 47.33], [-3.61, 5.81, 47.29], [-3.62, 3.57, 44.93], [-0.57, 3.57, 44.94], [-0.58, 5.8, 42.89], [-3.61, 5.8, 42.89], [-3.61, 3.57, 40.76], [-0.58, 3.57, 40.76], [-0.58, 5.8, 38.62], [-3.61, 5.8, 38.62], [-3.61, 3.57, 36.48], [-0.58, 3.57, 36.48], [-0.58, 5.8, 34.34], [-3.61, 5.8, 34.34], [-3.61, 3.44, 32.2], [-0.59, 3.58, 32.31], [-0.53, 5.71, 30.08], [-3.57, 5.62, 29.88], [-3.44, 3.42, 27.95], [-0.59, 3.61, 27.92], [-9.67, 3.58, 49.16], [-6.64, 3.58, 49.22], [-6.64, 5.8, 47.33], [-9.67, 5.81, 47.29], [-9.68, 3.57, 44.93], [-6.63, 3.57, 44.94], [-6.64, 5.8, 42.89], [-9.67, 5.8, 42.89], [-9.67, 3.57, 40.76], [-6.64, 3.57, 40.76], [-6.64, 5.8, 38.62], [-9.67, 5.8, 38.62], [-9.67, 3.57, 36.48], [-6.64, 3.57, 36.48], [-6.64, 5.8, 34.34], [-9.67, 5.8, 34.34], [-9.61, 3.47, 32.26], [-6.64, 3.6, 32.26], [-6.62, 5.77, 29.84], [-9.66, 5.77, 30.04], [-9.67, 3.5, 28.09], [-6.84, 3.71, 27.77], [-3.61, 8.04, 49.16], [-0.58, 8.04, 49.22], [-0.58, 1.34, 47.33], [-3.61, 1.34, 47.29], [-3.62, 8.04, 44.93], [-0.57, 8.04, 44.94], [-0.58, 1.34, 42.89], [-3.61, 1.34, 42.89], [-3.61, 8.03, 40.76], [-0.58, 8.03, 40.76], [-0.58, 1.34, 38.62], [-3.61, 1.34, 38.62], [-3.61, 8.03, 36.48], [-0.58, 8.03, 36.48], [-0.58, 1.34, 34.34], [-3.61, 1.34, 34.34], [-3.61, 8.0, 32.31], [-0.61, 8.05, 32.25], [-0.56, 1.29, 30.08], [-3.6, 1.37, 29.86], [-3.25, 7.51, 27.81], [-0.54, 8.03, 28.23], [-9.67, 8.04, 49.16], [-6.64, 8.04, 49.22], [-6.64, 1.34, 47.33], [-9.67, 1.34, 47.29], [-9.68, 8.04, 44.93], [-6.63, 8.04, 44.94], [-6.64, 1.34, 42.89], [-9.67, 1.34, 42.89], [-9.67, 8.03, 40.76], [-6.64, 8.03, 40.76], [-6.64, 1.34, 38.62], [-9.67, 1.34, 38.62], [-9.67, 8.03, 36.48], [-6.64, 8.03, 36.48], [-6.64, 1.34, 34.34], [-9.67, 1.34, 34.34], [-9.62, 8.02, 32.28], [-6.64, 8.09, 32.2], [-6.65, 1.28, 29.86], [-9.68, 1.35, 30.06], [-9.61, 7.72, 28.0], [-6.66, 8.06, 28.01]], "largest_force_eV_per_A": 0.054}, "notes_on_the_results": {"warnings": ["Spin–orbit coupling may close or invert PbSe's gap, so its edges may be out by a few tenths of an eV.", "The comparison with measurements had no search of the whole zone, and took every spin–orbit shift from r²SCAN, so it doesn't test how the edges of PbSe are found here."]}, "run_times": ["structure search with the learned potential PET-MAD and D3 (172 atoms): 246 s on 16 vCPUs (AMD EPYC).", "r²SCAN+rVV10 potentials and edges of a bulk crystal in our DFT code, 2 runs (2 to 4 atoms): 4 s each on 16 vCPUs (AMD EPYC).", "HSE06 band edges of a bulk crystal in our DFT code (4 atoms): 16 s on 16 vCPUs (AMD EPYC).", "HSE06 band edges of a bulk crystal in our DFT code (2 atoms): 6 s on 16 vCPUs (AMD EPYC).", "r²SCAN+rVV10 relaxation of a slab in our DFT code, 3 runs (84 to 172 atoms): 60 to 481 s each on 16 vCPUs (AMD EPYC).", "r²SCAN+rVV10 single point of a slab in our DFT code, 3 runs (84 to 172 atoms): 53 to 473 s each on 16 vCPUs (AMD EPYC).", "HSE06 band edges of RbDyS₂, at listed points and over the zone, in our DFT code (4 atoms): 11 s on 16 vCPUs (Intel Xeon).", "HSE06 band edges of PbSe, at listed points and over the zone, in our DFT code (2 atoms): 9 s on 16 vCPUs (Intel Xeon).", "HSE06 band edges of PbSe over the zone, without and with spin–orbit coupling, each started from r²SCAN, in our DFT code (2 atoms): 41 s on 16 vCPUs (Intel Xeon)."]}